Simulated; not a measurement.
{"series": "Adsorption of AsH3 on bixbyite Y₂O₃(111)", "what_changes": "how the surface is ended", "about": "These values are gathered from the members' own records, and the series may have further members that aren't given here. A pair of members is compared in the methods that have both. The methods disagree on it if two put it in opposite orders, each by more than any stated margin, and it's otherwise too close to tell if one is within that margin. Signs are counted likewise. A percentage is null where the mean size is within the margin. Agreement between methods doesn't show that they're right.", "quantities": [{"quantity": "adsorption energy, in eV", "methods_and_checks": ["Plane-wave PAW DFT, with one adsorbate in a periodic slab's cell. A learned potential proposed the poses, r²SCAN+rVV10 relaxed the best, and the other functionals took its lowest structure, which they relaxed again on metals and left as it was elsewhere, so another form may be lower in them. Each value is for the lowest structure found in which the adsorbate stays whole, counted from the clean slab and the free adsorbate, and is negative for binding. A member that reacted in every start, or in effect in its lowest structure, is missing. Reactions weren't searched for and no barrier was calculated, so a member with no remark on a lower product may be only metastable too. Members can also differ in their cell, as each one's coverage shows, and unlike surfaces in their slab's thickness and in how fully they're ended."], "members": [{"member": "bare bixbyite Y₂O₃(111)", "note": "0.5 per nm²; As bonded to the surface's Y at 3.17 Å; the search also met a lower product of a reaction, at -1.89 eV in r²SCAN+rVV10; its class is unchecked against measurements", "r²SCAN+rVV10": -0.58, "rev-vdW-DF2": -0.48, "RPBE-D3": -0.52, "HSE06-D3": -0.7, "ωB97M-V": -0.59}, {"member": "fluorinated bixbyite Y₂O₃(111), with 3.1 bridging F per nm²", "note": "0.5 per nm²; As bonded to the surface's Y at 3.18 Å; its class is unchecked against measurements", "r²SCAN+rVV10": -0.51, "rev-vdW-DF2": -0.44, "RPBE-D3": -0.5, "HSE06-D3": -0.68, "ωB97M-V": -0.53}, {"member": "hydroxylated bixbyite Y₂O₃(111), with 3.1 bridging OH per nm²", "note": "0.5 per nm²; As bonded to the surface's Y at 3.35 Å; its class is unchecked against measurements", "r²SCAN+rVV10": -0.46, "rev-vdW-DF2": -0.37, "RPBE-D3": -0.41, "HSE06-D3": -0.58, "ωB97M-V": -0.47}], "agreement": {"margin": 0.05, "all methods": {"on_each_member's_sign": {"agree": 3, "disagree": 0}, "on_each_pair's_order": {"agree": 1, "disagree": 0, "too_close_to_tell": 2}}, "rev-vdW-DF2 against r²SCAN+rVV10": {"on_each_member's_sign": {"agree": 3, "disagree": 0}, "on_each_pair's_order": {"agree": 1, "disagree": 0, "too_close_to_tell": 2}, "mean_difference": 0.0867, "mean_absolute_difference_as_percent_of_the_mean_size": 16.8, "mean_absolute_difference_in_changes_between_members_as_percent_of_their_mean_size": 25.0}, "RPBE-D3 against r²SCAN+rVV10": {"on_each_member's_sign": {"agree": 3, "disagree": 0}, "on_each_pair's_order": {"agree": 1, "disagree": 0, "too_close_to_tell": 2}, "mean_difference": 0.04, "mean_absolute_difference_as_percent_of_the_mean_size": 7.7, "mean_absolute_difference_in_changes_between_members_as_percent_of_their_mean_size": 41.7}, "HSE06-D3 against r²SCAN+rVV10": {"on_each_member's_sign": {"agree": 3, "disagree": 0}, "on_each_pair's_order": {"agree": 1, "disagree": 0, "too_close_to_tell": 2}, "mean_difference": -0.137, "mean_absolute_difference_as_percent_of_the_mean_size": 26.5, "mean_absolute_difference_in_changes_between_members_as_percent_of_their_mean_size": 41.7}, "ωB97M-V against r²SCAN+rVV10": {"on_each_member's_sign": {"agree": 3, "disagree": 0}, "on_each_pair's_order": {"agree": 2, "disagree": 0, "too_close_to_tell": 1}, "mean_difference": -0.0133, "mean_absolute_difference_as_percent_of_the_mean_size": 2.6, "mean_absolute_difference_in_changes_between_members_as_percent_of_their_mean_size": 8.3}}}]}